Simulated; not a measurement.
{"material": "P6₃/mmc MoTe₂(0001) on F-43m AlSb(110)", "family": "junctions of semiconductors and insulators", "design": {"substrate": "AlSb", "film": "MoTe2", "fit": 1}, "method": "One abrupt interface between two stoichiometric slabs in vacuum, at 0 K, with the film strained to the substrate. Indices are on the axes of each space group's standard setting. Each crystal was relaxed beforehand in r²SCAN+rVV10 in VASP. The learned potential PET-MAD ranked its faces and endings, and with D3 chose the arrangement, and but for magnetic metals and some other magnets set the film's thinning and inner displacements and each slab's far face, which DFT holds as they are. r²SCAN+rVV10 in our DFT code (PAW, 480 eV, dipole correction) relaxed up to 6 Å on each side of the interface, and the same atoms of each slab alone, for up to three pairs of endings. The values are those of the pair with the highest work of separation less the cost of its two cuts, which is the potential's less what the bare slabs gain in DFT. Band edges are those of the unstrained bulk crystals in HSE06, plus any spin–orbit shift from r²SCAN in VASP, lined up by the atoms' potentials in each slab's middle, and followed to the interface along any field there.", "check_against_measurements": {"summary": "The valence offsets were compared with published measurements on 103 pairs, whatever face was measured, and the conduction offsets on 40, many of them derived from measured gaps. They were 0.91 and 0.93 eV off (root mean square). Half of the valence offsets were within 0.38 eV, but 19 missed by over 1 eV, and the worst by 3.9 eV. Sorted afterwards, those with a face that is said to be made neutral by a partly filled plane, or with a warning of a field, did no better than predicting no change, and those with a gap of over 6 eV were about 1.2 eV off. The work and the dipole are unchecked. About a fifth of the library was added after this comparison: most of its magnets, ordered alloys and semimetals, every crystal of over 24 atoms, and those with Pr, Nd or a noble gas.", "properties": {"valence offset": {"bar": "missed, with a mean error in a change of 0.92 eV, against a bar of 0.35 and 1.76 for predicting no change", "least_change_taken_as_resolved": "0.95 eV"}, "conduction offset": {"bar": "missed, with a mean error in a change of 0.70 eV, against a bar of 0.35 and 1.42 for predicting no change", "least_change_taken_as_resolved": "0.95 eV"}}}, "known_limit": "Our DFT code often warns that a k-mesh, which is shifted off Γ, lacks the crystal's symmetry. For 107 bulk crystals with that warning, the HSE06 gaps were within 0.1 eV of VASP's. Its effect on the slabs is untested.", "warnings": ["Nothing tests how far the two crystals would react in time, or whether this interface could be grown. Other faces, endings or oxygen contents can give very different values."], "substrate": {"formula": "AlSb", "space_group": "F-43m", "lattice_lengths_A": [6.165, 6.165, 6.165], "face": "(110)", "cells_in_the_ending": 1, "outer_planes_before_relaxing": "AlSb, AlSb at 2.2 Å", "on_the_relaxed_bare_face": "each element's outermost atom lies at a depth of 0.0 Å for Sb and 0.8 Å for Al", "hse06_gap_eV": 1.55, "r2scan_rvv10_gap_without_spin_orbit_coupling_eV": 1.45, "spin_orbit_coupling_included": true, "bare_ionisation_energy_eV": 5.07, "bare_electron_affinity_eV": 3.51}, "film": {"formula": "MoTe2", "space_group": "P6_3/mmc", "lattice_lengths_A": [3.546, 3.546, 14.239], "face": "(0001)", "cells_in_the_ending": 1, "outer_planes_before_relaxing": "Te, Mo at 1.8 Å", "on_the_relaxed_bare_face": "each element's outermost atom lies at a depth of 0.0 Å for Te and 1.8 Å for Mo", "note": "The lattice lengths are the unstrained crystal's, and the bare levels the strained film's.", "hse06_gap_eV": 1.21, "r2scan_rvv10_gap_without_spin_orbit_coupling_eV": 0.9, "spin_orbit_coupling_included": true, "bare_ionisation_energy_eV": 5.11, "bare_electron_affinity_eV": 3.9}, "fit": "10 cells of MoTe₂(0001) on 4 of AlSb(110), with [1-100] along [001], in 107.5 Å² and 208 atoms; the film is strained by +0.4% and −1.6% in the plane and +0.7% along its normal", "values": {"valence_offset_eV": -0.02, "conduction_offset_eV": -0.37, "work_of_separation_J_per_m2": 0.23, "shortest_distance_across_A": 3.78, "interface_dipole_eV": 0.02, "alignment": "between types I and II, as the two valence edges are nearly level"}, "standard_errors": {}, "definitions": {"valence_offset_eV": "The film's valence edge less the substrate's.", "conduction_offset_eV": "The film's conduction edge less the substrate's.", "work_of_separation_J_per_m2": "The energy to part the interface into two relaxed slabs, with the film still strained.", "shortest_distance_across_A": "The shortest distance between an atom of the substrate and one of the film.", "interface_dipole_eV": "How far joining raises the film's levels against the substrate's, from where a common vacuum level puts them."}, "search": ["the learned potential PET-MAD, with D3's dispersion, relaxed 32 placings, and has a work of separation of 0.26 J/m² for this one", "AlSb ends, before relaxing and in one cell of its face, in AlSb, AlSb at 2.2 Å", "MoTe₂ ends, before relaxing and in one cell of its face, in Te, Mo at 1.8 Å"], "other_endings": [], "bonding": "shortest distance across 3.78 Å (Te–Sb, the film's atom first); contacts within 1.17 times their covalent radii and 0.7 Å of both atoms' shortest: none", "structure": {"cell_A": [[0.0, 6.165, 0.0], [-17.438, 0.0, 0.0], [0.0, 0.0, 64.0]], "symbols": "Al Sb Al Sb Al Sb Al Sb Al Sb Al Sb Al Sb Al Sb Al Sb Al Sb Al Sb Al Sb Al Sb Al Sb Al Sb Al Sb Al Sb Al Sb Al Sb Al Sb Al Sb Al Sb Al Sb Al Sb Al Sb Al Sb Al Sb Al Sb Al Sb Al Sb Al Sb Al Sb Al Sb Al Sb Al Sb Al Sb Al Sb Al Sb Al Sb Al Sb Al Sb Al Sb Al Sb Al Sb Te Mo Te Te Mo Te Te Mo Te Te Mo Te Te Mo Te Te Mo Te Te Mo Te Te Mo Te Te Mo Te Te Mo Te Te Mo Te Te Mo Te Te Mo Te Te Mo Te Te Mo Te Te Mo Te Te Mo Te Te Mo Te Te Mo Te Te Mo Te Te Mo Te Te Mo Te Te Mo Te Te Mo Te Te Mo Te Te Mo Te Te Mo Te Te Mo Te Te Mo Te Te Mo Te Te Mo Te Te Mo Te Te Mo Te Te Mo Te Te Mo Te Te Mo Te Te Mo Te Te Mo Te Te Mo Te Te Mo Te", "substrate_atoms": 88, "positions_from_the_learned_potential_A": [[-13.08, 0.49, 7.5], [-10.9, 1.73, 6.69], [-10.9, 3.06, 9.01], [-13.08, 4.61, 9.15], [-13.08, 0.02, 11.31], [-10.9, 1.57, 11.27], [-10.9, 3.08, 13.47], [-13.08, 4.62, 13.47], [-13.08, 0.0, 15.65], [-10.9, 1.54, 15.65], [-10.9, 3.08, 17.83], [-13.08, 4.62, 17.83], [-13.08, 0.0, 20.01], [-10.9, 1.54, 20.01], [-10.9, 3.08, 22.19], [-13.08, 4.62, 22.19], [-13.08, 0.01, 24.34], [-10.9, 1.56, 24.38], [-10.9, 3.05, 26.62], [-13.08, 4.59, 26.51], [-13.08, 0.44, 28.18], [-10.9, 1.71, 28.94], [-8.73, 0.49, 7.5], [-6.54, 1.73, 6.69], [-6.54, 3.06, 9.01], [-8.72, 4.61, 9.15], [-8.72, 0.02, 11.31], [-6.54, 1.57, 11.27], [-6.54, 3.08, 13.47], [-8.72, 4.62, 13.47], [-8.72, 0.0, 15.65], [-6.54, 1.54, 15.65], [-6.54, 3.08, 17.83], [-8.72, 4.62, 17.83], [-8.72, 0.0, 20.01], [-6.54, 1.54, 20.01], [-6.54, 3.08, 22.19], [-8.72, 4.62, 22.19], [-8.72, 0.02, 24.34], [-6.54, 1.56, 24.38], [-6.55, 3.05, 26.62], [-8.72, 4.6, 26.5], [-8.72, 0.46, 28.15], [-6.55, 1.73, 28.94], [-4.37, 0.49, 7.5], [-2.18, 1.73, 6.69], [-2.18, 3.06, 9.01], [-4.36, 4.61, 9.15], [-4.36, 0.02, 11.31], [-2.18, 1.57, 11.27], [-2.18, 3.08, 13.47], [-4.36, 4.62, 13.47], [-4.36, 0.0, 15.65], [-2.18, 1.54, 15.65], [-2.18, 3.08, 17.83], [-4.36, 4.62, 17.83], [-4.36, 0.0, 20.01], [-2.18, 1.54, 20.01], [-2.18, 3.08, 22.19], [-4.36, 4.62, 22.19], [-4.36, 0.02, 24.34], [-2.18, 1.56, 24.38], [-2.19, 3.05, 26.62], [-4.37, 4.6, 26.5], [-4.38, 0.46, 28.15], [-2.2, 1.71, 28.94], [-0.01, 0.49, 7.5], [-15.26, 1.73, 6.69], [-15.26, 3.06, 9.01], [-17.44, 4.61, 9.15], [-0.0, 0.02, 11.31], [-15.26, 1.57, 11.27], [-15.26, 3.08, 13.47], [-17.44, 4.62, 13.47], [0.0, 0.0, 15.65], [-15.26, 1.54, 15.65], [-15.26, 3.08, 17.83], [0.0, 4.62, 17.83], [-17.44, 0.0, 20.01], [-15.26, 1.54, 20.01], [-15.26, 3.08, 22.19], [-17.44, 4.62, 22.19], [-0.0, 0.01, 24.35], [-15.26, 1.56, 24.38], [-15.26, 3.04, 26.63], [-0.01, 4.59, 26.51], [-0.02, 0.44, 28.18], [-15.27, 1.7, 28.93], [-1.3, 1.14, 57.31], [-16.99, 0.1, 55.52], [-1.3, 1.14, 53.71], [-16.99, 0.08, 50.23], [-1.29, 1.12, 48.43], [-16.99, 0.08, 46.62], [-1.28, 1.12, 43.06], [-16.98, 0.08, 41.25], [-1.28, 1.12, 39.45], [-16.99, 0.07, 35.97], [-1.29, 1.09, 34.16], [-16.99, 0.06, 32.35], [-4.78, 1.14, 57.31], [-3.04, 0.1, 55.52], [-4.78, 1.14, 53.71], [-3.04, 0.08, 50.23], [-4.78, 1.12, 48.43], [-3.04, 0.08, 46.62], [-4.77, 1.12, 43.06], [-3.03, 0.08, 41.25], [-4.77, 1.12, 39.45], [-3.04, 0.05, 35.96], [-4.78, 1.08, 34.15], [-3.04, 0.04, 32.36], [-3.04, 4.22, 57.31], [-1.3, 3.18, 55.52], [-3.04, 4.22, 53.71], [-1.29, 3.16, 50.23], [-3.04, 4.2, 48.43], [-1.29, 3.16, 46.62], [-3.03, 4.2, 43.06], [-1.28, 3.16, 41.25], [-3.03, 4.2, 39.45], [-1.3, 3.13, 35.97], [-3.04, 4.17, 34.16], [-1.28, 3.15, 32.37], [-8.27, 1.14, 57.31], [-6.53, 0.1, 55.52], [-8.27, 1.14, 53.71], [-6.52, 0.08, 50.23], [-8.27, 1.12, 48.43], [-6.52, 0.08, 46.62], [-8.26, 1.12, 43.06], [-6.52, 0.08, 41.25], [-8.26, 1.12, 39.45], [-6.52, 0.04, 35.95], [-8.27, 1.08, 34.15], [-6.52, 0.02, 32.36], [-6.53, 4.22, 57.31], [-4.79, 3.18, 55.52], [-6.53, 4.22, 53.71], [-4.78, 3.16, 50.23], [-6.52, 4.2, 48.43], [-4.78, 3.16, 46.62], [-6.52, 4.2, 43.06], [-4.77, 3.16, 41.25], [-6.52, 4.2, 39.45], [-4.78, 3.12, 35.96], [-6.52, 4.15, 34.16], [-4.77, 3.13, 32.35], [-11.76, 1.14, 57.31], [-10.02, 0.1, 55.52], [-11.76, 1.14, 53.71], [-10.01, 0.08, 50.23], [-11.76, 1.12, 48.43], [-10.01, 0.08, 46.62], [-11.75, 1.12, 43.06], [-10.0, 0.08, 41.25], [-11.75, 1.12, 39.45], [-10.01, 0.05, 35.96], [-11.76, 1.09, 34.15], [-10.01, 0.04, 32.35], [-10.01, 4.22, 57.31], [-8.27, 3.18, 55.52], [-10.01, 4.22, 53.71], [-8.27, 3.16, 50.23], [-10.01, 4.2, 48.43], [-8.27, 3.16, 46.62], [-10.0, 4.2, 43.06], [-8.26, 3.16, 41.25], [-10.0, 4.2, 39.45], [-8.27, 3.12, 35.96], [-10.01, 4.17, 34.16], [-8.27, 3.13, 32.35], [-15.25, 1.14, 57.31], [-13.5, 0.1, 55.52], [-15.25, 1.14, 53.71], [-13.5, 0.08, 50.23], [-15.24, 1.12, 48.43], [-13.5, 0.08, 46.62], [-15.23, 1.12, 43.06], [-13.49, 0.08, 41.25], [-15.23, 1.12, 39.45], [-13.5, 0.07, 35.97], [-15.24, 1.1, 34.16], [-13.5, 0.06, 32.35], [-13.5, 4.22, 57.31], [-11.76, 3.18, 55.52], [-13.5, 4.22, 53.71], [-11.76, 3.16, 50.23], [-13.5, 4.2, 48.43], [-11.76, 3.16, 46.62], [-13.49, 4.2, 43.06], [-11.75, 3.16, 41.25], [-13.49, 4.2, 39.45], [-11.75, 3.13, 35.96], [-13.5, 4.19, 34.18], [-11.77, 3.15, 32.37], [-16.99, 4.22, 57.31], [-15.25, 3.18, 55.52], [-16.99, 4.22, 53.71], [-15.24, 3.16, 50.23], [-16.99, 4.2, 48.43], [-15.24, 3.16, 46.62], [-16.98, 4.2, 43.06], [-15.23, 3.16, 41.25], [-16.98, 4.2, 39.45], [-15.24, 3.14, 35.97], [-16.99, 4.19, 34.18], [-15.24, 3.17, 32.39]], "relaxed_positions_A": [[-13.08, 0.49, 7.5], [-10.9, 1.73, 6.69], [-10.9, 3.06, 9.01], [-13.08, 4.61, 9.15], [-13.08, 0.02, 11.31], [-10.9, 1.57, 11.27], [-10.9, 3.08, 13.47], [-13.08, 4.62, 13.47], [-13.08, 0.0, 15.65], [-10.9, 1.54, 15.65], [-10.9, 3.08, 17.83], [-13.08, 4.62, 17.83], [-13.08, 0.0, 20.01], [-10.9, 1.54, 20.01], [-10.9, 3.08, 22.19], [-13.08, 4.62, 22.19], [-13.08, 0.01, 24.35], [-10.9, 1.55, 24.37], [-10.91, 3.04, 26.61], [-13.08, 4.59, 26.51], [-13.08, 0.44, 28.2], [-10.89, 1.73, 28.93], [-8.73, 0.49, 7.5], [-6.54, 1.73, 6.69], [-6.54, 3.06, 9.01], [-8.72, 4.61, 9.15], [-8.72, 0.02, 11.31], [-6.54, 1.57, 11.27], [-6.54, 3.08, 13.47], [-8.72, 4.62, 13.47], [-8.72, 0.0, 15.65], [-6.54, 1.54, 15.65], [-6.54, 3.08, 17.83], [-8.72, 4.62, 17.83], [-8.72, 0.0, 20.01], [-6.54, 1.54, 20.01], [-6.54, 3.08, 22.19], [-8.72, 4.62, 22.19], [-8.72, 0.01, 24.35], [-6.54, 1.55, 24.37], [-6.54, 3.04, 26.61], [-8.72, 4.59, 26.51], [-8.72, 0.44, 28.19], [-6.54, 1.74, 28.95], [-4.37, 0.49, 7.5], [-2.18, 1.73, 6.69], [-2.18, 3.06, 9.01], [-4.36, 4.61, 9.15], [-4.36, 0.02, 11.31], [-2.18, 1.57, 11.27], [-2.18, 3.08, 13.47], [-4.36, 4.62, 13.47], [-4.36, 0.0, 15.65], [-2.18, 1.54, 15.65], [-2.18, 3.08, 17.83], [-4.36, 4.62, 17.83], [-4.36, 0.0, 20.01], [-2.18, 1.54, 20.01], [-2.18, 3.08, 22.19], [-4.36, 4.62, 22.19], [-4.36, 0.01, 24.35], [-2.18, 1.55, 24.37], [-2.18, 3.04, 26.61], [-4.36, 4.58, 26.51], [-4.37, 0.44, 28.19], [-2.2, 1.73, 28.94], [-0.01, 0.49, 7.5], [-15.26, 1.73, 6.69], [-15.26, 3.06, 9.01], [-17.44, 4.61, 9.15], [-0.0, 0.02, 11.31], [-15.26, 1.57, 11.27], [-15.26, 3.08, 13.47], [-17.44, 4.62, 13.47], [0.0, 0.0, 15.65], [-15.26, 1.54, 15.65], [-15.26, 3.08, 17.83], [0.0, 4.62, 17.83], [-17.44, 0.0, 20.01], [-15.26, 1.54, 20.01], [-15.26, 3.08, 22.19], [-17.44, 4.62, 22.19], [-0.0, 0.01, 24.35], [-15.26, 1.56, 24.37], [-15.26, 3.04, 26.61], [-0.0, 4.59, 26.51], [-0.01, 0.44, 28.2], [-15.26, 1.71, 28.92], [-1.31, 1.12, 57.35], [-17.0, 0.08, 55.55], [-1.31, 1.12, 53.75], [-17.0, 0.06, 50.27], [-1.31, 1.1, 48.47], [-17.0, 0.06, 46.66], [-1.3, 1.1, 43.1], [-16.99, 0.06, 41.29], [-1.3, 1.1, 39.49], [-16.99, 0.08, 35.98], [-1.29, 1.1, 34.17], [-16.99, 0.06, 32.37], [-4.8, 1.12, 57.35], [-3.05, 0.08, 55.55], [-4.8, 1.12, 53.75], [-3.05, 0.06, 50.27], [-4.79, 1.1, 48.47], [-3.05, 0.06, 46.66], [-4.78, 1.1, 43.1], [-3.04, 0.06, 41.29], [-4.78, 1.1, 39.49], [-3.04, 0.06, 35.98], [-4.78, 1.09, 34.17], [-3.04, 0.04, 32.38], [-3.05, 4.2, 57.35], [-1.31, 3.16, 55.55], [-3.05, 4.2, 53.75], [-1.3, 3.14, 50.27], [-3.05, 4.18, 48.47], [-1.3, 3.14, 46.66], [-3.04, 4.18, 43.1], [-1.3, 3.14, 41.29], [-3.04, 4.18, 39.49], [-1.3, 3.14, 35.99], [-3.04, 4.17, 34.19], [-1.28, 3.16, 32.39], [-8.28, 1.12, 57.35], [-6.54, 0.08, 55.55], [-8.28, 1.12, 53.75], [-6.54, 0.06, 50.27], [-8.28, 1.1, 48.47], [-6.54, 0.06, 46.66], [-8.27, 1.1, 43.1], [-6.53, 0.06, 41.29], [-8.27, 1.1, 39.49], [-6.52, 0.05, 35.97], [-8.27, 1.09, 34.17], [-6.52, 0.03, 32.39], [-6.54, 4.2, 57.35], [-4.8, 3.16, 55.55], [-6.54, 4.2, 53.75], [-4.79, 3.14, 50.27], [-6.54, 4.18, 48.47], [-4.79, 3.14, 46.66], [-6.53, 4.18, 43.1], [-4.78, 3.14, 41.29], [-6.53, 4.18, 39.49], [-4.78, 3.13, 35.98], [-6.52, 4.15, 34.18], [-4.77, 3.14, 32.37], [-11.77, 1.12, 57.35], [-10.03, 0.08, 55.55], [-11.77, 1.12, 53.75], [-10.02, 0.06, 50.27], [-11.77, 1.1, 48.47], [-10.02, 0.06, 46.66], [-11.76, 1.1, 43.1], [-10.02, 0.06, 41.29], [-11.76, 1.1, 39.49], [-10.01, 0.06, 35.98], [-11.75, 1.1, 34.17], [-10.01, 0.04, 32.38], [-10.03, 4.2, 57.35], [-8.29, 3.16, 55.55], [-10.03, 4.2, 53.75], [-8.28, 3.14, 50.27], [-10.02, 4.18, 48.47], [-8.28, 3.14, 46.66], [-10.02, 4.18, 43.1], [-8.27, 3.14, 41.29], [-10.02, 4.18, 39.49], [-8.27, 3.13, 35.98], [-10.01, 4.17, 34.19], [-8.28, 3.14, 32.37], [-15.26, 1.12, 57.35], [-13.52, 0.08, 55.55], [-15.26, 1.12, 53.75], [-13.51, 0.06, 50.27], [-15.26, 1.1, 48.47], [-13.51, 0.06, 46.66], [-15.25, 1.1, 43.1], [-13.5, 0.06, 41.29], [-15.25, 1.1, 39.49], [-13.5, 0.08, 35.98], [-15.24, 1.11, 34.17], [-13.5, 0.06, 32.37], [-13.51, 4.2, 57.35], [-11.77, 3.16, 55.55], [-13.51, 4.2, 53.75], [-11.77, 3.14, 50.27], [-13.51, 4.18, 48.47], [-11.77, 3.14, 46.66], [-13.5, 4.18, 43.1], [-11.76, 3.14, 41.29], [-13.5, 4.18, 39.49], [-11.75, 3.14, 35.99], [-13.5, 4.2, 34.21], [-11.77, 3.16, 32.39], [-17.0, 4.2, 57.35], [-15.26, 3.16, 55.55], [-17.0, 4.2, 53.75], [-15.26, 3.14, 50.27], [-17.0, 4.18, 48.47], [-15.26, 3.14, 46.66], [-16.99, 4.18, 43.1], [-15.25, 3.14, 41.29], [-16.99, 4.18, 39.49], [-15.24, 3.15, 36.0], [-16.99, 4.2, 34.21], [-15.24, 3.18, 32.41]], "largest_force_eV_per_A": 0.017}, "run_times": ["structure search with the learned potential PET-MAD and D3 (208 atoms): 346 s on 16 vCPUs (AMD EPYC).", "r²SCAN+rVV10 potentials and edges of a bulk crystal in our DFT code, 2 runs (2 to 6 atoms): 4 to 8 s each on 16 vCPUs (AMD EPYC).", "HSE06 band edges of a bulk crystal in our DFT code, 2 runs (2 to 6 atoms): 15 to 31 s each on 16 vCPUs (AMD EPYC, Intel Xeon).", "r²SCAN+rVV10 relaxation of a slab in our DFT code, 3 runs (88 to 208 atoms): 55 to 1,002 s each on 16 vCPUs (AMD EPYC, Intel Xeon).", "r²SCAN+rVV10 single point of a slab in our DFT code, 3 runs (88 to 208 atoms): 93 to 473 s each on 16 vCPUs (AMD EPYC, Intel Xeon)."]}